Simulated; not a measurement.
{"formula": "Fe3Ta2Se8", "space_group": "Pbam", "property": "orbital make-up of the electronic states", "method": {"name": "r²SCAN, with Löwdin's projections of the states", "program": "our DFT code", "known_error": "In our tests on 61 crystals, our DFT code and VASP agreed within 0.05 eV on a centre and 1 point on a share nine times in ten, but another choice of orbitals often changes a share by 10 to 60% of itself, and typically moves a centre by 0.1 eV, or by 0.3 for an early metal's d and 0.7 for a metal's p."}, "notes": ["Our DFT code projects the states on free atoms' orbitals, made orthogonal by Löwdin's method, and our own script averages over energy, so counts and shares are approximate.", "A shell's centre is the mean energy of the middle 80% of its filled states, over all its element's atoms, and its marks are the means around their 10% and 90% points. Its count includes its share of the bonds, so a formally empty shell has one too.", "Energies are from the Fermi level, and states are counted down to −12 eV, or −17 for Ta 5d and Se 4p. A shell may have gaps between its marks, so its centre is a mean and needn't be a level. Weight in a distant band can pull a mark far out, and the centre too.", "Densities of states are of both spins, and are converged to about 5%, except beside narrow peaks and in dips. Those at the Fermi level are averaged over about 0.1 eV, so beside a steep edge they take in its tail.", "The rest of the states lies in shells that aren't named, such as most elements' outer s, or in no orbital, as between the atoms. Most metals' empty p shells aren't projected on, so their neighbours' counts and shares take in part of that weight.", "These states are calculated without spin–orbit coupling, which would split Se 4p and Ta 5d.", "The remaining notes are on the crystal's structure and ground state.", "Without a U, r²SCAN can turn an insulating sulfide or selenide with moments into a metal, as r²SCAN did GaV₄S₈ in our tests, though most such metals had no gap in HSE06 either.", "r²SCAN can give a metal moments that are too large, or that the real one lacks, and can choose the wrong order."], "values": {"filled_shells": {"Fe 3d": {"electrons_per_atom": 6.6, "centre_eV": -2.98, "lower_mark_eV": -4.9, "upper_mark_eV": -0.9}, "Ta 5d": {"electrons_per_atom": 3.9, "centre_eV": null, "lower_mark_eV": null, "upper_mark_eV": -1.1}, "Se 4p": {"electrons_per_atom": 4.4, "centre_eV": -3.62, "lower_mark_eV": -5.8, "upper_mark_eV": -1.6}}, "states_at_the_fermi_level_per_eV_per_atom": 0.18, "mean_states_per_eV_per_atom_in_ranges_from_the_fermi_level": {"−1.5 to 0 eV": 0.42, "−0.3 to 0 eV": 0.18, "0 to 0.3 eV": 0.28, "0 to 1.5 eV": 0.65}, "shares_at_the_fermi_level_percent": {"Fe 3d": 54, "Se 4p": 33, "Ta 5d": 8, "the rest": 5}, "states_at_the_fermi_level_per_eV_per_atom_of_its_element": {"Fe 3d": 0.43, "Ta 5d": 0.091, "Se 4p": 0.097}}, "structure": {"cell": {"a": 10.949, "b": 15.223, "c": 3.44}, "sites": [["Fe", "2a", 0, 0, 0], ["Fe", "4g", 0.1448, 0.2766, 0], ["Ta", "4h", 0.1965, 0.8738, 0.5], ["Se", "4g", 0.0203, 0.8441, 0], ["Se", "4g", 0.217, 1.0013, 0], ["Se", "4h", 0.068, 0.3725, 0.5], ["Se", "4h", 0.2328, 0.7083, 0.5]], "relaxed_in": "r²SCAN", "starting_structure": "a guess, made by putting other elements into another crystal's structure, and relaxing or resizing it with learned potentials"}, "ground_state": {"method": "r²SCAN", "program": "our DFT code", "energy_above_hull_meV_per_atom": 57, "magnetic_order": "ferromagnetic"}, "notes_on_the_results": {"notes": ["Part of Ta 5d lies far down, among the s bands, which pull its lower mark down to −9.3 eV, and can pull its centre too, which comes out at −3.53 eV, so neither is given as a value.", "Within 1.5 eV of the Fermi level the density of states, per eV and atom and averaged over about 0.1 eV, is highest (1.07) at +1.00 eV. Within 1.5 eV of the Fermi level it is lowest (0.14) at −0.10 eV."]}, "run_times": {"this_property": ["Our DFT code, r²SCAN single point with density of states (26 atoms, 120 k-points, 570-point k-mesh for the density of states, spin-polarised): 10 min on 16 vCPUs (Intel Xeon)."]}}